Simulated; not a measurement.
{"series": "Adsorption of oxidants on bare α-Al₂O₃(1-102)", "what_changes": "the oxidant", "about": "These values are gathered from the members' own records, and the series may have further members that aren't given here. A pair of members is compared in the methods that have both. The methods disagree on it if two put it in opposite orders, each by more than any stated margin, and it's otherwise too close to tell if one is within that margin. Signs are counted likewise. A percentage is null where the mean size is within the margin. Agreement between methods doesn't show that they're right.", "quantities": [{"quantity": "adsorption energy, in eV", "methods_and_checks": ["Plane-wave PAW DFT, with one adsorbate in a periodic slab's cell. A learned potential proposed the poses, r²SCAN+rVV10 relaxed the best, and the other functionals took its lowest structure, which they relaxed again on metals and left as it was elsewhere, so another form may be lower in them. Each value is for the lowest structure found in which the adsorbate stays whole, counted from the clean slab and the free adsorbate, and is negative for binding. A member that reacted in every start, or in effect in its lowest structure, is missing. Reactions weren't searched for and no barrier was calculated, so a member with no remark on a lower product may be only metastable too. Members can also differ in their cell, as each one's coverage shows, and unlike surfaces in their slab's thickness and in how fully they're ended."], "members": [{"member": "H2O", "note": "0.8 per nm²; O bonded to the surface's Al at 1.92 Å, hydrogen-bonded", "r²SCAN+rVV10": -1.61, "rev-vdW-DF2": -1.49, "RPBE-D3": -1.36, "HSE06-D3": -1.52, "ωB97M-V": -1.54}, {"member": "O2", "note": "0.8 per nm²; O partly bonded to the surface's Al at 2.29 Å; its class is unchecked against measurements", "r²SCAN+rVV10": -0.31, "rev-vdW-DF2": -0.22, "RPBE-D3": -0.15, "HSE06-D3": -0.21, "ωB97M-V": -0.28}, {"member": "O3", "note": "0.8 per nm²; O bonded to the surface's Al at 1.94 Å; its own record has a doubt", "r²SCAN+rVV10": -1.38, "rev-vdW-DF2": -1.23, "RPBE-D3": -1.0, "HSE06-D3": -0.74}], "agreement": {"margin": 0.05, "all methods": {"on_each_member's_sign": {"agree": 3, "disagree": 0}, "on_each_pair's_order": {"agree": 3, "disagree": 0}}, "rev-vdW-DF2 against r²SCAN+rVV10": {"on_each_member's_sign": {"agree": 3, "disagree": 0}, "on_each_pair's_order": {"agree": 3, "disagree": 0}, "mean_difference": 0.12, "mean_absolute_difference_as_percent_of_the_mean_size": 10.9, "mean_absolute_difference_in_changes_between_members_as_percent_of_their_mean_size": 4.6}, "RPBE-D3 against r²SCAN+rVV10": {"on_each_member's_sign": {"agree": 3, "disagree": 0}, "on_each_pair's_order": {"agree": 3, "disagree": 0}, "mean_difference": 0.263, "mean_absolute_difference_as_percent_of_the_mean_size": 23.9, "mean_absolute_difference_in_changes_between_members_as_percent_of_their_mean_size": 16.9}, "HSE06-D3 against r²SCAN+rVV10": {"on_each_member's_sign": {"agree": 3, "disagree": 0}, "on_each_pair's_order": {"agree": 3, "disagree": 0}, "mean_difference": 0.277, "mean_absolute_difference_as_percent_of_the_mean_size": 25.2, "mean_absolute_difference_in_changes_between_members_as_percent_of_their_mean_size": 42.3}, "ωB97M-V against r²SCAN+rVV10": {"on_each_member's_sign": {"agree": 2, "disagree": 0}, "on_each_pair's_order": {"agree": 1, "disagree": 0}, "mean_difference": 0.05, "mean_absolute_difference_as_percent_of_the_mean_size": 5.2, "mean_absolute_difference_in_changes_between_members_as_percent_of_their_mean_size": 3.1}}}]}